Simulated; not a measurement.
{"formula": "La5Si3C", "space_group": "P6_3/mcm", "property": "plasma frequency and Fermi velocity", "method": {"name": "r²SCAN", "program": "The DFT code and BoltzTraP2 26.3.1", "known_error": "In our tests on 28 metals, its plasma frequencies missed the measured ones by 13% in the median and were mostly too high, most of all in the magnets Fe and FeSn, at 1.7 and 2.6 times the measured."}, "notes": ["BoltzTraP2 interpolated the bands from 672 irreducible k-points. The sums over the Fermi surface are at 300 K, without spin–orbit coupling. The plasma frequency is Drude's, unscreened. All electrons are taken to have one mean free path λ, which isn't calculated. Correlations that make electrons heavier are left out."], "structure": {"cell": {"a": 8.953, "c": 7.014}, "sites": [["La", "4d", "1/3", "2/3", 0], ["La", "6g", 0.2211, 0, 0.25], ["Si", "6g", 0.5828, 0, 0.25], ["C", "2b", 0, 0, 0]], "relaxed_in": "r²SCAN", "starting_structure": "a guess, made by putting other elements into another crystal's structure, and relaxing or resizing it with learned potentials"}, "values": {"plasma_frequency_eV": 1.46, "rms_fermi_velocity_1e5_m_per_s": 1.44, "resistivity_times_mean_free_path_1e-16_ohm_m2": 37.0, "lowest_plasma_frequency_eV": 1.1, "highest_plasma_frequency_eV": 2.0, "resistivity_times_mean_free_path_along_best_axis_1e-16_ohm_m2": 20.1, "resistivity_times_mean_free_path_along_worst_axis_1e-16_ohm_m2": 63.6}, "ground_state": {"method": "r²SCAN", "program": "dft", "energy_above_hull_meV_per_atom": 101, "magnetic_order": "none"}, "notes_on_the_results": {"notes": ["The plasma frequency is 1.10 eV in the ab plane and 2.00 along c, with a root mean square of 1.46. On their own k-mesh, these sums have 1.06 states per eV and atom at the Fermi level.", "The resistivity times λ is 63.6 × 10⁻¹⁶ Ω m² in the ab plane and 20.1 along c, with a harmonic mean of 37.0."]}, "run_times": {"this_property": ["r²SCAN single point with band energies, 9 runs (18 atoms, 150 k-points): from 31 s (bands at 24 k-points) to 91 s (bands at 320 k-points) on 16 vCPUs (Intel Xeon), summing to 8.7 min.", "BoltzTraP2, band interpolation and Boltzmann transport, 5 runs (18 atoms, 9 bands): from 3 s (24 irreducible k-points) to 10 s (672 irreducible k-points) on 4 vCPUs (AMD EPYC), summing to 24 s.", "Together these used 2.3 vCPU-hours."]}}